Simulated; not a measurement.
{"material": "Pm-3m MgPd(111) on P-6m2 InSe(0001)", "family": "metals on semiconductors and insulators", "design": {"substrate": "InSe P-6m2", "film": "MgPd", "fit": 1}, "method": "One abrupt interface between two stoichiometric slabs in vacuum, at 0 K, with the film strained to the substrate. Indices are on the axes of each space group's standard setting. Each crystal was relaxed beforehand in r²SCAN+rVV10 in VASP. The learned potential PET-MAD ranked its faces and endings, and with D3 chose the arrangement, and but for magnetic metals and some other magnets set the film's thinning and inner displacements and each slab's far face, which DFT holds as they are. r²SCAN+rVV10 in our DFT code (PAW, 480 eV, dipole correction) relaxed up to 6 Å on each side of the interface, and the same atoms of each slab alone, for up to three pairs of endings. The values are those of the pair with the highest work of separation less the cost of its two cuts, which is the potential's less what the bare slabs gain in DFT. Band edges are those of the unstrained bulk crystals in HSE06, plus any spin–orbit shift from r²SCAN in VASP, lined up by the atoms' potentials in each slab's middle, and followed to the interface along any field there.", "check_against_measurements": {"summary": "The barriers were compared with published measurements on 249 pairs, whatever face was measured and with a pair's two barriers related by its measured gap, and were 0.45 eV off for electrons and 0.53 for holes (root mean square), with the largest misses on wide gaps. Their differences between two substrates under one metal beat predicting none, though for electrons only narrowly without the gaps of over 5 eV, but those between two metals on one substrate didn't: they were 0.44 eV off against 0.38, though 70% of those measured at 0.2 eV or more had the right sign. The works were compared with those of 62 pairs, mostly from liquid drops on ceramics or glass and then raised by 28% (the median by which the solid metals' calculated surface energies exceed their liquids' measured surface tensions), and were 0.76 J/m² too high on average, most of all on nitrides, SiC and diamond, and their differences were worse than predicting none (1.04 against 0.54 J/m²). The dipole is unchecked. Where two metals' barriers were calculated to differ by 0.65 eV or more, the measured difference was typically a third of that, so a ranking of metals is the calculation's, and may not hold in real contacts. The 25 electron barriers that were calculated at 0.6 eV or less, with 1.5 eV or more for holes, were 0.5 eV too low on average. About a fifth of the library was added after this comparison: most of its magnets, ordered alloys and semimetals, every crystal of over 24 atoms, and those with Pr, Nd or a noble gas. Eleven electron barriers with those metals, seven of them Cr's, were then 0.77 eV off, or 0.43 without Cr on BN, which was 2.2 eV too low. Three more were stopped unfinished.", "properties": {"electron barrier": {"bar": "missed, with an error in a change of substrate of 0.63 eV, against a bar of 0.40 and 1.31 for predicting no change", "least_change_taken_as_resolved": "0.65 eV"}, "hole barrier": {"bar": "missed, with an error in a change of substrate of 0.80 eV, against a bar of 0.40 and 1.71 for predicting no change", "least_change_taken_as_resolved": "0.8 eV"}}, "failed": {"a barrier's change between two metals on one substrate": "an error of 0.44 eV, against a bar of 0.40 and 0.38 for predicting no change", "work of separation": "an error in a change of 1.04 J/m², against a bar of 0.45 and 0.54 for predicting no change"}}, "known_limit": "Against measurements of liquid metals on crystals with a gap, this method's works of separation did worse than predicting no change. They are those of ideal, clean faces, and can be many times the measured ones, above all on diamond, SiC and nitrides.", "warnings": ["Nothing tests how far the two crystals would react in time, or whether this interface could be grown. Other faces, endings or oxygen contents can give very different values."], "caution": "Some of these results are doubtful; see the notes after them.", "substrate": {"formula": "InSe", "space_group": "P-6m2", "lattice_lengths_A": [4.026, 4.026, 16.891], "face": "(0001)", "cells_in_the_ending": 1, "outer_planes_before_relaxing": "Se, In at 1.3 Å", "on_the_relaxed_bare_face": "each element's outermost atom lies at a depth of 0.0 Å for Se and 1.3 Å for In", "hse06_gap_eV": 1.1, "r2scan_rvv10_gap_without_spin_orbit_coupling_eV": 0.79, "spin_orbit_coupling_included": true, "bare_ionisation_energy_eV": 5.66, "bare_electron_affinity_eV": 4.56}, "film": {"formula": "MgPd", "space_group": "Pm-3m", "lattice_lengths_A": [3.142, 3.142, 3.142], "face": "(111)", "cells_in_the_ending": 1, "outer_planes_before_relaxing": "Pd, Mg at 0.9 Å, Pd at 1.8 Å, Mg at 2.7 Å", "on_the_relaxed_bare_face": "each element's outermost atom lies at a depth of 0.0 Å for Pd and 0.5 Å for Mg", "note": "The lattice lengths are the unstrained crystal's, and the bare levels the strained film's.", "bare_work_function_eV": 4.37}, "fit": "3 cells of MgPd(111) on 4 of InSe(0001), with [11-2] along [11-20], in 56.1 Å² and 106 atoms; the film is strained by +4.6% and +4.6% in the plane and −2.2% along its normal", "values": {"electron_barrier_eV": -0.11, "hole_barrier_eV": 1.21, "work_of_separation_J_per_m2": 0.78, "shortest_distance_across_A": 2.57, "interface_dipole_eV": -0.08}, "standard_errors": {"electron_barrier_eV": 0.2, "hole_barrier_eV": 0.2, "interface_dipole_eV": 0.2}, "definitions": {"electron_barrier_eV": "The substrate's conduction edge less the Fermi level.", "hole_barrier_eV": "The Fermi level less the substrate's valence edge.", "work_of_separation_J_per_m2": "The energy to part the interface into two relaxed slabs, with the film still strained.", "shortest_distance_across_A": "The shortest distance between an atom of the substrate and one of the film.", "interface_dipole_eV": "How far joining raises the film's levels against the substrate's, from where a common vacuum level puts them.", "standard_errors": "Rough allowances for tied endings, a field in a slab, charge in r²SCAN's bands or a semimetal's gap on the k-mesh. They aren't statistical, and leave out the method's own error."}, "search": ["the learned potential PET-MAD, with D3's dispersion, relaxed 32 placings of 2 pairs of endings, and has a work of separation of 1.07 J/m² for this one", "InSe ends, before relaxing and in one cell of its face, in Se, In at 1.3 Å", "MgPd ends, before relaxing and in one cell of its face, in Pd, Mg at 0.9 Å, Pd at 1.8 Å, Mg at 2.7 Å"], "other_endings": ["in the same DFT with MgPd ending in Mg, Pd at 0.9 Å, Mg at 1.8 Å, Pd at 2.7 Å, which ranks 0.16 J/m² behind: electron barrier 0.16 eV, hole barrier 0.94 eV, dipole −1.31 eV and work of separation 0.61 J/m², with a bare work function of 3.41 eV for MgPd and Mg–Se nearest across (its joined cell's furthest atom, of Se, moved 0.65 Å; less sure, for charge in r²SCAN's own bands)"], "bonding": "shortest distance across 2.57 Å (Pd–Se, the film's atom first); contacts within 1.17 times their covalent radii and 0.7 Å of both atoms' shortest: Pd–Se 10.7 per nm² at 2.57–3.00 Å, Mg–Se 5.3 per nm² at 2.94–2.97 Å", "structure": {"cell_A": [[8.052, 0.0, 0.0], [-4.026, 6.973, 0.0], [0.0, 0.0, 57.6]], "symbols": "Se In In Se Se In In Se Se In In Se Se In In Se Se In In Se Se In In Se Se In In Se Se In In Se Se In In Se Se In In Se Se In In Se Se In In Se Se In In Se Se In In Se Se In In Se Se In In Se Mg Pd Mg Pd Mg Pd Mg Pd Mg Pd Mg Pd Mg Pd Mg Pd Mg Pd Mg Pd Mg Pd Mg Pd Mg Pd Mg Pd Mg Pd Mg Pd Mg Pd Mg Pd Mg Pd Mg Pd Mg Pd", "substrate_atoms": 64, "positions_from_the_learned_potential_A": [[0.0, 0.01, 6.83], [0.0, 2.33, 8.1], [0.0, 2.32, 10.89], [0.0, 0.0, 12.16], [2.01, 1.16, 15.28], [0.0, 0.0, 16.54], [0.0, 0.0, 19.33], [2.01, 1.16, 20.6], [0.0, 0.0, 23.72], [0.0, 2.32, 24.99], [0.0, 2.32, 27.78], [0.0, 0.0, 29.05], [2.01, 1.16, 32.17], [4.03, 6.97, 33.42], [-3.95, 6.84, 36.24], [2.08, 1.14, 37.52], [-2.01, 3.49, 6.83], [-2.01, 5.82, 8.1], [-2.01, 5.81, 10.89], [-2.01, 3.49, 12.16], [0.0, 4.65, 15.28], [-2.01, 3.49, 16.54], [-2.01, 3.49, 19.33], [0.0, 4.65, 20.6], [-2.01, 3.49, 23.72], [-2.01, 5.81, 24.99], [-2.01, 5.81, 27.78], [-2.01, 3.49, 29.05], [0.0, 4.65, 32.17], [6.03, 3.49, 33.42], [5.97, 3.45, 36.24], [-0.01, 4.63, 37.51], [4.03, 0.01, 6.83], [4.03, 2.33, 8.1], [4.03, 2.32, 10.89], [4.03, -0.0, 12.16], [6.04, 1.16, 15.28], [4.03, -0.0, 16.54], [4.03, -0.0, 19.33], [6.04, 1.16, 20.6], [4.03, -0.0, 23.72], [4.03, 2.32, 24.99], [4.03, 2.32, 27.78], [4.03, -0.0, 29.05], [6.04, 1.16, 32.17], [4.02, 0.0, 33.39], [0.03, 6.93, 36.17], [6.07, 1.07, 37.51], [2.02, 3.49, 6.83], [2.02, 5.82, 8.1], [2.01, 5.81, 10.89], [2.01, 3.49, 12.16], [4.03, 4.65, 15.28], [2.01, 3.49, 16.54], [2.01, 3.49, 19.33], [4.03, 4.65, 20.6], [2.01, 3.49, 23.72], [2.01, 5.81, 24.99], [2.01, 5.81, 27.78], [2.01, 3.49, 29.05], [4.03, 4.65, 32.17], [2.01, 3.49, 33.43], [2.1, 3.52, 36.25], [4.06, 4.61, 37.79], [2.72, 6.9, 50.77], [5.4, 2.26, 49.81], [0.03, 2.26, 49.11], [2.71, 6.9, 48.16], [5.39, 2.25, 47.24], [0.03, 2.25, 46.4], [2.71, 6.9, 45.52], [5.39, 2.25, 44.63], [0.03, 2.25, 43.74], [2.71, 6.91, 42.86], [5.39, 2.27, 42.03], [0.03, 2.26, 41.12], [6.66, 0.04, 40.16], [5.32, 2.45, 39.53], [2.72, 2.26, 50.77], [1.37, 4.58, 49.81], [4.06, 4.58, 49.11], [2.71, 2.25, 48.16], [1.37, 4.57, 47.24], [4.05, 4.57, 46.4], [2.71, 2.25, 45.52], [1.37, 4.57, 44.63], [4.05, 4.57, 43.72], [2.71, 2.24, 42.86], [1.39, 4.57, 42.03], [4.06, 4.58, 41.04], [2.66, 2.14, 40.16], [1.58, 4.57, 39.52], [-1.31, 4.58, 50.77], [-2.65, 6.91, 49.81], [0.03, 6.9, 49.11], [-1.31, 4.58, 48.16], [-2.66, 6.9, 47.24], [0.03, 6.9, 46.4], [-1.32, 4.57, 45.52], [-2.66, 6.9, 44.63], [0.03, 6.9, 43.75], [-1.31, 4.58, 42.86], [-2.67, 6.89, 42.03], [0.03, 6.91, 41.14], [-1.18, 4.6, 40.16], [-2.77, 6.74, 39.52]], "relaxed_positions_A": [[0.0, 0.01, 6.83], [0.0, 2.33, 8.1], [0.0, 2.32, 10.89], [0.0, 0.0, 12.16], [2.01, 1.16, 15.28], [0.0, 0.0, 16.54], [0.0, 0.0, 19.33], [2.01, 1.16, 20.6], [0.0, 0.0, 23.72], [0.0, 2.32, 24.99], [0.0, 2.32, 27.78], [0.0, 0.0, 29.05], [2.01, 1.16, 32.17], [4.03, 6.97, 33.45], [-4.03, 6.76, 36.26], [2.01, 1.1, 37.48], [-2.01, 3.49, 6.83], [-2.01, 5.82, 8.1], [-2.01, 5.81, 10.89], [-2.01, 3.49, 12.16], [0.0, 4.65, 15.28], [-2.01, 3.49, 16.54], [-2.01, 3.49, 19.33], [0.0, 4.65, 20.6], [-2.01, 3.49, 23.72], [-2.01, 5.81, 24.99], [-2.01, 5.81, 27.78], [-2.01, 3.49, 29.05], [0.0, 4.65, 32.17], [6.04, 3.48, 33.44], [5.94, 3.53, 36.26], [0.01, 4.64, 37.5], [4.03, 0.01, 6.83], [4.03, 2.33, 8.1], [4.03, 2.32, 10.89], [4.03, 0.0, 12.16], [6.04, 1.16, 15.28], [4.03, 0.0, 16.54], [4.03, 0.0, 19.33], [6.04, 1.16, 20.6], [4.03, 0.0, 23.72], [4.03, 2.32, 24.99], [4.03, 2.32, 27.78], [4.03, 0.0, 29.05], [6.04, 1.16, 32.17], [4.03, -0.0, 33.4], [0.01, 6.94, 36.17], [6.03, 1.13, 37.49], [2.02, 3.49, 6.83], [2.02, 5.82, 8.1], [2.01, 5.81, 10.89], [2.01, 3.49, 12.16], [4.03, 4.65, 15.28], [2.01, 3.49, 16.54], [2.01, 3.49, 19.33], [4.03, 4.65, 20.6], [2.01, 3.49, 23.72], [2.01, 5.81, 24.99], [2.01, 5.81, 27.78], [2.01, 3.49, 29.05], [4.03, 4.65, 32.17], [2.02, 3.49, 33.44], [2.11, 3.51, 36.26], [4.01, 4.58, 37.93], [2.74, 6.96, 50.78], [5.43, 2.31, 49.82], [0.06, 2.31, 49.12], [2.74, 6.96, 48.16], [5.42, 2.31, 47.25], [0.05, 2.3, 46.41], [2.74, 6.95, 45.52], [5.42, 2.3, 44.64], [0.04, 2.29, 43.74], [2.73, 6.92, 42.87], [5.4, 2.28, 42.04], [0.02, 2.25, 41.1], [6.65, 0.06, 40.19], [5.26, 2.48, 39.53], [2.74, 2.31, 50.78], [1.4, 4.64, 49.82], [4.08, 4.64, 49.12], [2.74, 2.31, 48.16], [1.39, 4.63, 47.25], [4.08, 4.63, 46.41], [2.74, 2.3, 45.52], [1.39, 4.63, 44.64], [4.07, 4.61, 43.73], [2.72, 2.28, 42.88], [1.38, 4.59, 42.04], [4.04, 4.58, 41.04], [2.64, 2.13, 40.19], [1.61, 4.56, 39.52], [-1.28, 4.64, 50.78], [-2.63, 6.96, 49.82], [0.06, 6.96, 49.12], [-1.29, 4.63, 48.16], [-2.63, 6.95, 47.25], [0.05, 6.95, 46.41], [-1.29, 4.63, 45.52], [-2.63, 6.95, 44.64], [0.04, 6.94, 43.75], [-1.32, 4.61, 42.87], [-2.65, 6.92, 42.05], [0.02, 6.9, 41.13], [-1.19, 4.6, 40.19], [-2.79, 6.76, 39.56]], "largest_force_eV_per_A": 0.077}, "notes_on_the_results": {"warnings": ["The Fermi level has reached r²SCAN's own conduction band, whose carriers hold it back, so the barriers are less sure. The edges are read just behind the relaxed atoms.", "A negative barrier's size isn't reliable, since the edges were corrected after the charge had settled, and the k-mesh misses the band's extremum. It means that there is little or no barrier, and that the other is about the gap."]}, "run_times": ["structure search with the learned potential PET-MAD and D3 (106 atoms): 159 s on 16 vCPUs (AMD EPYC).", "r²SCAN+rVV10 potentials and edges of a bulk crystal in our DFT code (8 atoms): 7 s on 16 vCPUs (AMD EPYC).", "HSE06 band edges of a bulk crystal in our DFT code (8 atoms): 10 s on 16 vCPUs (AMD EPYC).", "r²SCAN+rVV10 relaxation of a slab in our DFT code, 5 runs (42 to 106 atoms): 33 to 310 s each on 16 vCPUs (AMD EPYC, Intel Xeon).", "r²SCAN+rVV10 single point of a slab in our DFT code, 2 runs (106 atoms): 281 to 318 s each on 60 vCPUs (Intel Xeon).", "r²SCAN+rVV10 single point of a slab in our DFT code, 3 runs (42 to 64 atoms): 57 to 188 s each on 16 vCPUs (AMD EPYC, Intel Xeon)."]}